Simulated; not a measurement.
{"material": "P6/mmm ThIr₅(0001) on P6₃/mmc GaS(0001)", "family": "metals on semiconductors and insulators", "design": {"substrate": "GaS", "film": "ThIr5", "fit": 1}, "method": "One abrupt interface between two stoichiometric slabs in vacuum, at 0 K, with the film strained to the substrate. Indices are on the axes of each space group's standard setting. Each crystal was relaxed beforehand in r²SCAN+rVV10 in VASP. The learned potential PET-MAD ranked its faces and endings, and with D3 chose the arrangement, and but for magnetic metals and some other magnets set the film's thinning and inner displacements and each slab's far face, which DFT holds as they are. r²SCAN+rVV10 in our DFT code (PAW, 480 eV, dipole correction) relaxed up to 6 Å on each side of the interface, and the same atoms of each slab alone, for up to three pairs of endings. The values are those of the pair with the highest work of separation less the cost of its two cuts, which is the potential's less what the bare slabs gain in DFT. Band edges are those of the unstrained bulk crystals in HSE06, plus any spin–orbit shift from r²SCAN in VASP, lined up by the atoms' potentials in each slab's middle, and followed to the interface along any field there.", "check_against_measurements": {"summary": "The barriers were compared with published measurements on 249 pairs, whatever face was measured and with a pair's two barriers related by its measured gap, and were 0.45 eV off for electrons and 0.53 for holes (root mean square), with the largest misses on wide gaps. Their differences between two substrates under one metal beat predicting none, though for electrons only narrowly without the gaps of over 5 eV, but those between two metals on one substrate didn't: they were 0.44 eV off against 0.38, though 70% of those measured at 0.2 eV or more had the right sign. The works were compared with those of 62 pairs, mostly from liquid drops on ceramics or glass and then raised by 28% (the median by which the solid metals' calculated surface energies exceed their liquids' measured surface tensions), and were 0.76 J/m² too high on average, most of all on nitrides, SiC and diamond, and their differences were worse than predicting none (1.04 against 0.54 J/m²). The dipole is unchecked. Where two metals' barriers were calculated to differ by 0.65 eV or more, the measured difference was typically a third of that, so a ranking of metals is the calculation's, and may not hold in real contacts. The 25 electron barriers that were calculated at 0.6 eV or less, with 1.5 eV or more for holes, were 0.5 eV too low on average. About a fifth of the library was added after this comparison: most of its magnets, ordered alloys and semimetals, every crystal of over 24 atoms, and those with Pr, Nd or a noble gas. Eleven electron barriers with those metals, seven of them Cr's, were then 0.77 eV off, or 0.43 without Cr on BN, which was 2.2 eV too low. Three more were stopped unfinished.", "properties": {"electron barrier": {"bar": "missed, with an error in a change of substrate of 0.63 eV, against a bar of 0.40 and 1.31 for predicting no change", "least_change_taken_as_resolved": "0.65 eV"}, "hole barrier": {"bar": "missed, with an error in a change of substrate of 0.80 eV, against a bar of 0.40 and 1.71 for predicting no change", "least_change_taken_as_resolved": "0.8 eV"}}, "failed": {"a barrier's change between two metals on one substrate": "an error of 0.44 eV, against a bar of 0.40 and 0.38 for predicting no change", "work of separation": "an error in a change of 1.04 J/m², against a bar of 0.45 and 0.54 for predicting no change"}}, "known_limit": "Against measurements of liquid metals on crystals with a gap, this method's works of separation did worse than predicting no change. They are those of ideal, clean faces, and can be many times the measured ones, above all on diamond, SiC and nitrides.", "warnings": ["Nothing tests how far the two crystals would react in time, or whether this interface could be grown. Other faces, endings or oxygen contents can give very different values."], "caution": "Some of these results are doubtful; see the notes after them.", "substrate": {"formula": "GaS", "space_group": "P6_3/mmc", "lattice_lengths_A": [3.578, 3.578, 15.471], "face": "(0001)", "cells_in_the_ending": 1, "outer_planes_before_relaxing": "S, Ga at 1.1 Å", "on_the_relaxed_bare_face": "each element's outermost atom lies at a depth of 0.0 Å for S and 1.1 Å for Ga", "hse06_gap_eV": 2.28, "r2scan_rvv10_gap_without_spin_orbit_coupling_eV": 1.82, "spin_orbit_coupling_included": true, "bare_ionisation_energy_eV": 6.06, "bare_electron_affinity_eV": 3.79}, "film": {"formula": "ThIr5", "space_group": "P6/mmm", "lattice_lengths_A": [5.281, 5.281, 4.333], "face": "(0001)", "cells_in_the_ending": 1, "outer_planes_before_relaxing": "Ir₃, ThIr₂ at 2.2 Å", "on_the_relaxed_bare_face": "each element's outermost atom lies at a depth of 0.0 Å for Ir and 1.7 Å for Th", "note": "The lattice lengths are the unstrained crystal's, and the bare levels the strained film's.", "bare_work_function_eV": 5.27}, "fit": "3 cells of ThIr₅(0001) on 7 of GaS(0001), with [10-10] along [5-4-10], in 77.6 Å² and 138 atoms; the film is strained by +3.5% and +3.5% in the plane and −2.5% along its normal", "values": {"electron_barrier_eV": 0.65, "hole_barrier_eV": 1.63, "work_of_separation_J_per_m2": 1.35, "shortest_distance_across_A": 2.29, "interface_dipole_eV": 0.84}, "standard_errors": {}, "definitions": {"electron_barrier_eV": "The substrate's conduction edge less the Fermi level.", "hole_barrier_eV": "The Fermi level less the substrate's valence edge.", "work_of_separation_J_per_m2": "The energy to part the interface into two relaxed slabs, with the film still strained.", "shortest_distance_across_A": "The shortest distance between an atom of the substrate and one of the film.", "interface_dipole_eV": "How far joining raises the film's levels against the substrate's, from where a common vacuum level puts them."}, "search": ["the learned potential PET-MAD, with D3's dispersion, relaxed 32 placings of 2 pairs of endings, and has a work of separation of 1.57 J/m² for this one", "GaS ends, before relaxing and in one cell of its face, in S, Ga at 1.1 Å", "ThIr₅ ends, before relaxing and in one cell of its face, in Ir₃, ThIr₂ at 2.2 Å"], "other_endings": ["in the same DFT with ThIr₅ ending in ThIr₂, Ir₃ at 2.2 Å, which ranks 0.14 J/m² behind: electron barrier 0.60 eV, hole barrier 1.67 eV, dipole +0.19 eV and work of separation 1.27 J/m², with a bare work function of 4.58 eV for ThIr₅ and Ir–S nearest across (its joined cell's furthest atom, of Ir, moved 0.72 Å; less sure, for a slab that may have changed form)"], "bonding": "shortest distance across 2.29 Å (Ir–S, the film's atom first); contacts within 1.17 times their covalent radii and 0.7 Å of both atoms' shortest: Ir–S 7.7 per nm² at 2.29–2.38 Å, Th–S 1.3 per nm² at 3.05 Å", "structure": {"cell_A": [[-1.789, 9.297, 0.0], [-7.157, -6.198, 0.0], [0.0, 0.0, 46.08]], "symbols": "S Ga Ga S S Ga Ga S S Ga Ga S S Ga Ga S S Ga Ga S S Ga Ga S S Ga Ga S S Ga Ga S S Ga Ga S S Ga Ga S S Ga Ga S S Ga Ga S S Ga Ga S S Ga Ga S S Ga Ga S S Ga Ga S S Ga Ga S S Ga Ga S S Ga Ga S S Ga Ga S S Ga Ga S Th Ir Ir Ir Ir Ir Th Ir Ir Ir Ir Ir Th Ir Ir Ir Ir Ir Th Ir Ir Ir Ir Ir Th Ir Ir Ir Ir Ir Th Ir Ir Ir Ir Ir Th Ir Ir Ir Ir Ir Th Ir Ir Ir Ir Ir Th Ir Ir Ir Ir Ir", "substrate_atoms": 84, "positions_from_the_learned_potential_A": [[-5.37, -1.03, 6.6], [-3.58, -2.06, 7.68], [-3.58, -2.07, 10.12], [-5.37, -1.03, 11.2], [-3.58, -2.07, 14.35], [-5.37, -1.03, 15.43], [-5.37, -1.03, 17.86], [-3.58, -2.07, 18.94], [-5.37, -1.03, 22.09], [-3.57, -2.07, 23.15], [-3.48, -2.11, 25.58], [-5.31, -1.15, 26.64], [-7.16, 2.07, 6.6], [-5.37, 1.04, 7.68], [-5.37, 1.03, 10.12], [-7.16, 2.07, 11.2], [-5.37, 1.03, 14.35], [-7.16, 2.07, 15.43], [-7.16, 2.07, 17.86], [-5.37, 1.03, 18.94], [-7.16, 2.07, 22.09], [-5.38, 1.03, 23.15], [-5.41, 0.97, 25.61], [-7.18, 2.15, 26.66], [-3.58, 2.07, 6.6], [-1.79, 1.04, 7.68], [-1.79, 1.03, 10.12], [-3.58, 2.07, 11.2], [-1.79, 1.03, 14.35], [-3.58, 2.07, 15.43], [-3.58, 2.07, 17.86], [-1.79, 1.03, 18.94], [-3.58, 2.07, 22.09], [-1.79, 1.03, 23.14], [-1.79, 0.97, 25.58], [-3.61, 1.97, 26.67], [-5.37, 5.17, 6.6], [-3.58, 4.13, 7.68], [-3.58, 4.13, 10.12], [-5.37, 5.16, 11.2], [-3.58, 4.13, 14.35], [-5.37, 5.16, 15.43], [-5.37, 5.16, 17.86], [-3.58, 4.13, 18.94], [-5.37, 5.16, 22.09], [-3.57, 4.13, 23.16], [-3.53, 4.11, 25.65], [-5.25, 5.18, 26.8], [-7.16, -4.13, 6.6], [-7.16, 4.13, 7.68], [-7.15, 4.13, 10.12], [-7.16, -4.13, 11.2], [-7.16, 4.13, 14.35], [-7.16, -4.13, 15.43], [-7.16, -4.13, 17.86], [-7.16, 4.13, 18.94], [-7.16, -4.13, 22.09], [-7.15, 4.15, 23.17], [-7.15, 4.25, 25.66], [-7.26, -4.14, 26.78], [-1.79, 5.17, 6.6], [-7.16, -2.06, 7.68], [-7.15, -2.07, 10.12], [-1.79, 5.16, 11.2], [-7.16, -2.07, 14.35], [-1.79, 5.16, 15.43], [-1.79, 5.16, 17.86], [-7.16, -2.07, 18.94], [-1.79, 5.16, 22.09], [-7.16, -2.07, 23.15], [-7.14, -2.11, 25.61], [-1.71, 5.23, 26.68], [-1.79, -1.03, 6.6], [-1.79, 7.23, 7.68], [-1.79, 7.23, 10.12], [-1.79, -1.03, 11.2], [-1.79, 7.23, 14.35], [-1.79, -1.03, 15.43], [-1.79, -1.03, 17.86], [-1.79, 7.23, 18.94], [-1.79, -1.03, 22.09], [-1.79, 7.23, 23.13], [-1.8, 7.3, 25.56], [-1.77, -1.04, 26.73], [-7.12, -2.06, 39.0], [-4.26, -0.12, 39.48], [-4.59, -2.88, 39.48], [-4.45, 5.63, 37.54], [-5.4, -4.01, 37.23], [-4.3, -1.5, 37.23], [-7.11, -2.09, 34.92], [-4.93, 0.04, 35.27], [-3.96, -3.19, 35.27], [-4.51, 5.48, 32.96], [-5.42, -4.06, 33.12], [-4.35, -1.56, 33.3], [-7.15, -2.2, 30.8], [-4.45, -0.08, 31.06], [-4.18, -2.79, 31.04], [-4.49, 5.53, 29.05], [-5.33, -4.14, 29.16], [-4.69, -1.52, 28.86], [-5.33, 3.1, 39.0], [-2.47, 5.04, 39.48], [-2.8, 2.28, 39.48], [-0.87, 1.5, 37.54], [-3.61, 1.15, 37.23], [-2.51, 3.67, 37.23], [-5.32, 3.07, 34.92], [-3.14, 5.2, 35.27], [-2.17, 1.97, 35.27], [-0.9, 1.43, 32.97], [-3.62, 1.11, 33.29], [-2.54, 3.62, 33.11], [-5.33, 3.2, 30.8], [-2.78, 5.38, 31.04], [-2.53, 1.85, 31.03], [-0.8, 1.7, 29.02], [-3.74, 1.21, 28.87], [-2.64, 3.62, 29.19], [-1.75, -1.03, 39.0], [-7.84, 4.01, 39.48], [-8.17, 1.25, 39.48], [-6.24, 0.46, 37.54], [-1.82, 6.32, 37.23], [-7.88, 2.64, 37.23], [-1.75, -1.06, 34.92], [-6.72, -5.13, 35.27], [-7.53, 0.94, 35.27], [-6.26, 0.4, 32.93], [-1.81, 6.24, 33.31], [-7.89, 2.61, 33.28], [-1.74, -1.02, 30.12], [-6.49, -5.45, 31.03], [-8.02, 1.07, 31.07], [-6.23, 0.52, 29.3], [-1.58, 6.03, 28.86], [-7.78, 2.55, 28.88]], "relaxed_positions_A": [[-5.37, -1.03, 6.6], [-3.58, -2.06, 7.68], [-3.58, -2.07, 10.12], [-5.37, -1.03, 11.2], [-3.58, -2.07, 14.35], [-5.37, -1.03, 15.43], [-5.37, -1.03, 17.86], [-3.58, -2.07, 18.94], [-5.37, -1.03, 22.09], [-3.58, -2.08, 23.14], [-3.56, -2.13, 25.56], [-5.33, -1.12, 26.68], [-7.16, 2.07, 6.6], [-5.37, 1.04, 7.68], [-5.37, 1.03, 10.12], [-7.16, 2.07, 11.2], [-5.37, 1.03, 14.35], [-7.16, 2.07, 15.43], [-7.16, 2.07, 17.86], [-5.37, 1.03, 18.94], [-7.16, 2.07, 22.09], [-5.38, 1.03, 23.17], [-5.42, 1.01, 25.62], [-7.21, 2.17, 26.68], [-3.58, 2.07, 6.6], [-1.79, 1.04, 7.68], [-1.79, 1.03, 10.12], [-3.58, 2.07, 11.2], [-1.79, 1.03, 14.35], [-3.58, 2.07, 15.43], [-3.58, 2.07, 17.86], [-1.79, 1.03, 18.94], [-3.58, 2.07, 22.09], [-1.79, 1.04, 23.14], [-1.78, 1.07, 25.57], [-3.61, 1.98, 26.72], [-5.37, 5.17, 6.6], [-3.58, 4.13, 7.68], [-3.58, 4.13, 10.12], [-5.37, 5.16, 11.2], [-3.58, 4.13, 14.35], [-5.37, 5.16, 15.43], [-5.37, 5.16, 17.86], [-3.58, 4.13, 18.94], [-5.37, 5.16, 22.09], [-3.57, 4.13, 23.19], [-3.58, 4.13, 25.68], [-5.3, 5.19, 26.83], [-7.16, -4.13, 6.6], [-7.16, 4.13, 7.68], [-7.15, 4.13, 10.12], [-7.16, -4.13, 11.2], [-7.16, 4.13, 14.35], [-7.16, -4.13, 15.43], [-7.16, -4.13, 17.86], [-7.16, 4.13, 18.94], [-7.16, -4.13, 22.09], [-7.15, 4.15, 23.18], [-7.16, 4.24, 25.64], [-7.23, -4.13, 26.84], [-1.79, 5.17, 6.6], [-7.16, -2.06, 7.68], [-7.15, -2.07, 10.12], [-1.79, 5.16, 11.2], [-7.16, -2.07, 14.35], [-1.79, 5.16, 15.43], [-1.79, 5.16, 17.86], [-7.16, -2.07, 18.94], [-1.79, 5.16, 22.09], [-7.16, -2.07, 23.18], [-7.18, -2.11, 25.64], [-1.74, 5.25, 26.73], [-1.79, -1.03, 6.6], [-1.79, 7.23, 7.68], [-1.79, 7.23, 10.12], [-1.79, -1.03, 11.2], [-1.79, 7.23, 14.35], [-1.79, -1.03, 15.43], [-1.79, -1.03, 17.86], [-1.79, 7.23, 18.94], [-1.79, -1.03, 22.09], [-1.79, 7.23, 23.12], [-1.76, 7.26, 25.53], [-1.79, -1.03, 26.58], [-7.16, -2.02, 39.04], [-4.3, -0.08, 39.52], [-4.63, -2.84, 39.52], [-4.49, 5.67, 37.57], [-5.44, -3.97, 37.27], [-4.34, -1.45, 37.27], [-7.15, -2.05, 34.96], [-4.97, 0.08, 35.3], [-4.0, -3.15, 35.3], [-4.52, 5.61, 33.02], [-5.38, -4.1, 33.11], [-4.54, -1.55, 33.33], [-7.18, -2.13, 30.99], [-4.26, -0.12, 31.12], [-4.2, -2.71, 31.06], [-4.54, 5.5, 29.07], [-5.39, -4.09, 29.25], [-4.82, -1.46, 28.89], [-5.37, 3.14, 39.04], [-2.51, 5.09, 39.52], [-2.84, 2.33, 39.52], [-0.91, 1.54, 37.57], [-3.65, 1.2, 37.27], [-2.55, 3.71, 37.27], [-5.36, 3.12, 34.96], [-3.18, 5.25, 35.3], [-2.21, 2.01, 35.3], [-0.86, 1.66, 33.02], [-3.65, 1.15, 33.34], [-2.68, 3.65, 33.1], [-5.36, 3.22, 30.98], [-2.82, 5.48, 31.08], [-2.57, 1.8, 31.08], [-0.85, 1.78, 29.07], [-3.81, 1.24, 28.89], [-2.68, 3.64, 29.31], [-1.79, -0.99, 39.04], [-7.88, 4.05, 39.52], [-8.21, 1.29, 39.52], [-6.28, 0.51, 37.57], [-1.86, 6.36, 37.27], [-7.92, 2.68, 37.27], [-1.79, -1.01, 34.96], [-6.76, -5.08, 35.3], [-7.57, 0.98, 35.3], [-6.27, 0.54, 33.02], [-1.74, 6.15, 33.33], [-7.97, 2.65, 33.33], [-1.8, -1.02, 29.63], [-6.55, -5.51, 31.06], [-8.28, 1.21, 31.12], [-6.27, 0.54, 29.63], [-1.56, 6.03, 28.89], [-7.73, 2.54, 28.89]], "largest_force_eV_per_A": 0.043}, "notes_on_the_results": {"warnings": ["The joined cell has rearranged, moving an atom of Th in ThIr₅ by 1.4 Å, and another search could end elsewhere.", "In the joined cell, through much of the slab of ThIr₅, some distances between neighbours have changed by about 0.4 Å beyond any strain, so it may no longer have the structure that is named."]}, "run_times": ["structure search with the learned potential PET-MAD and D3 (138 atoms): 174 s on 16 vCPUs (Intel Xeon).", "r²SCAN+rVV10 potentials and edges of a bulk crystal in our DFT code (8 atoms): 5 s on 16 vCPUs (AMD EPYC).", "HSE06 band edges of a bulk crystal in our DFT code (8 atoms): 5 s on 16 vCPUs (AMD EPYC).", "r²SCAN+rVV10 relaxation of a slab in our DFT code, 5 runs (54 to 138 atoms): 29 to 1,093 s each on 16 vCPUs (AMD EPYC).", "r²SCAN+rVV10 single point of a slab in our DFT code, 2 runs (138 atoms): 129 to 141 s each on 60 vCPUs (AMD EPYC).", "r²SCAN+rVV10 single point of a slab in our DFT code, 3 runs (54 to 84 atoms): 32 to 44 s each on 16 vCPUs (AMD EPYC)."]}